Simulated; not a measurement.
{"series": "Wet etching by OH⁻ with N(CH₃)₄⁺, with 3 further water molecules: Si–N(SiH₃)₂, with NH₂ or OH on the centre", "what_changes": "the number of OH groups on the centre", "about": "These values are gathered from the members' own records, and the series may have further members that aren't given here. A pair of members is compared in the methods that have both. The methods disagree on it if two put it in opposite orders, each by more than any stated margin, and it's otherwise too close to tell if one is within that margin. Signs are counted likewise. A percentage is null where the mean size is within the margin. Agreement between methods doesn't show that they're right.", "quantities": [{"quantity": "the free-energy barrier at 25 °C, in kJ/mol, as the largest rise from the separate reactants, their complex or an intermediate", "methods_and_checks": ["Each cluster is a free molecule, whose name gives the bond that breaks after a dash, or as atoms 1 and 2 of its SMILES, and one step's rate isn't a film's etch rate. The functionals' values are def2-TZVPD single points by PySCF 2.15.1, in SMD water unless another continuum is named, on B3LYP-D4's structures, which a learned potential proposed, and with B3LYP-D4's vibrations. Any CCSD(T) is Psi4 1.11's DLPNO, with MP2's correction to the basis limit and ωB97M-V's solvation. The separate reactants are the cluster alone, and the etchant with its waters, each at 1 mol/L but for water, which is pure. Every method's barrier is along the path whose top is the lowest found by ωB97M-V, though it may start from a minimum beside that path, and every method's highest free energy is on that same path, which needn't be the lowest by the other methods. These calculations missed their check against measurements. ωB97M-V's barriers are 13 kJ/mol (17%) off on average for molecules in water, and order 49 of 53 clearly different pairs rightly, but its differences are about as far off as the measured ones are large. Against films' etch rates it's 27 kJ/mol (30%) off for Si, Ge and their compounds, and 44 (54%) too low for metals' oxides. It orders only 24 of 35 clear pairs of films rightly, and wrongly makes nitride faster than silica in dilute HF, and Ge slower than Si in H₂O₂.", "Water's own path also runs in such a bath, so a barrier above water's doesn't mean that this etchant slows the step.", "The etchant's parts start together, and the cost of bringing them together from a dilute bath is left out."], "members": [{"member": "Si(NH₂)₃–N(SiH₃)₂", "note": "Associative. Its zero leaves out the coming together of C₄H₁₂N⁺ and OH⁻ from a dilute bath, whose free energy is +6 kJ/mol by ωB97M-V at 1 mol/L, from three waters round each.", "ωB97M-V": 52.0, "PBE0-D3(BJ)": 53.9, "r²SCAN-D4": 52.3, "LC-ωPBE-D3(BJ)": 57.0, "ωB97M-V in C-PCM": 54.6}, {"member": "Si(NH₂)₂(OH)–N(SiH₃)₂", "note": "Associative. Its zero leaves out the coming together of C₄H₁₂N⁺ and OH⁻ from a dilute bath, whose free energy is +6 kJ/mol by ωB97M-V at 1 mol/L, from three waters round each.", "ωB97M-V": 57.2, "PBE0-D3(BJ)": 65.6, "r²SCAN-D4": 61.7, "LC-ωPBE-D3(BJ)": 67.4, "ωB97M-V in C-PCM": 58.8}, {"member": "Si(NH₂)(OH)₂–N(SiH₃)₂", "note": "Associative. Its zero leaves out the coming together of C₄H₁₂N⁺ and OH⁻ from a dilute bath, whose free energy is +6 kJ/mol by ωB97M-V at 1 mol/L, from three waters round each.", "ωB97M-V": 57.1, "PBE0-D3(BJ)": 65.5, "r²SCAN-D4": 61.4, "LC-ωPBE-D3(BJ)": 62.7, "ωB97M-V in C-PCM": 62.2}, {"member": "Si(OH)₃–N(SiH₃)₂", "note": "Associative. Its zero leaves out the coming together of C₄H₁₂N⁺ and OH⁻ from a dilute bath, whose free energy is +6 kJ/mol by ωB97M-V at 1 mol/L, from three waters round each.", "ωB97M-V": 61.7, "PBE0-D3(BJ)": 68.6, "r²SCAN-D4": 67.0, "LC-ωPBE-D3(BJ)": 67.7, "ωB97M-V in C-PCM": 75.8}], "agreement": {"margin": 4.0, "all methods": {"on_each_member's_sign": {"agree": 4, "disagree": 0}, "on_each_pair's_order": {"agree": 3, "disagree": 0, "too_close_to_tell": 3}}, "PBE0-D3(BJ) against ωB97M-V": {"on_each_member's_sign": {"agree": 4, "disagree": 0}, "on_each_pair's_order": {"agree": 3, "disagree": 0, "too_close_to_tell": 3}, "mean_difference": 6.4, "mean_absolute_difference_as_percent_of_the_mean_size": 11.2, "mean_absolute_difference_in_changes_between_members_as_percent_of_their_mean_size": 71.9}, "r²SCAN-D4 against ωB97M-V": {"on_each_member's_sign": {"agree": 4, "disagree": 0}, "on_each_pair's_order": {"agree": 5, "disagree": 0, "too_close_to_tell": 1}, "mean_difference": 3.6, "mean_absolute_difference_as_percent_of_the_mean_size": 6.3, "mean_absolute_difference_in_changes_between_members_as_percent_of_their_mean_size": 52.1}, "LC-ωPBE-D3(BJ) against ωB97M-V": {"on_each_member's_sign": {"agree": 4, "disagree": 0}, "on_each_pair's_order": {"agree": 4, "disagree": 0, "too_close_to_tell": 2}, "mean_difference": 6.7, "mean_absolute_difference_as_percent_of_the_mean_size": 11.8, "mean_absolute_difference_in_changes_between_members_as_percent_of_their_mean_size": 54.8}, "ωB97M-V in C-PCM against ωB97M-V": {"on_each_member's_sign": {"agree": 4, "disagree": 0}, "on_each_pair's_order": {"agree": 5, "disagree": 0, "too_close_to_tell": 1}, "mean_difference": 5.85, "mean_absolute_difference_as_percent_of_the_mean_size": 10.3, "mean_absolute_difference_in_changes_between_members_as_percent_of_their_mean_size": 137.0}}}, {"quantity": "the path's highest free energy above the separate reactants at 25 °C, in kJ/mol", "methods_and_checks": ["Each cluster is a free molecule, whose name gives the bond that breaks after a dash, or as atoms 1 and 2 of its SMILES, and one step's rate isn't a film's etch rate. The functionals' values are def2-TZVPD single points by PySCF 2.15.1, in SMD water unless another continuum is named, on B3LYP-D4's structures, which a learned potential proposed, and with B3LYP-D4's vibrations. Any CCSD(T) is Psi4 1.11's DLPNO, with MP2's correction to the basis limit and ωB97M-V's solvation. The separate reactants are the cluster alone, and the etchant with its waters, each at 1 mol/L but for water, which is pure. Every method's barrier is along the path whose top is the lowest found by ωB97M-V, though it may start from a minimum beside that path, and every method's highest free energy is on that same path, which needn't be the lowest by the other methods. These calculations missed their check against measurements. ωB97M-V's barriers are 13 kJ/mol (17%) off on average for molecules in water, and order 49 of 53 clearly different pairs rightly, but its differences are about as far off as the measured ones are large. Against films' etch rates it's 27 kJ/mol (30%) off for Si, Ge and their compounds, and 44 (54%) too low for metals' oxides. It orders only 24 of 35 clear pairs of films rightly, and wrongly makes nitride faster than silica in dilute HF, and Ge slower than Si in H₂O₂.", "Water's own path also runs in such a bath, so a barrier above water's doesn't mean that this etchant slows the step.", "The etchant's parts start together, and the cost of bringing them together from a dilute bath is left out."], "members": [{"member": "Si(NH₂)₃–N(SiH₃)₂", "ωB97M-V": 52.0, "PBE0-D3(BJ)": 53.9, "r²SCAN-D4": 52.3, "LC-ωPBE-D3(BJ)": 57.0, "ωB97M-V in C-PCM": 54.6}, {"member": "Si(NH₂)₂(OH)–N(SiH₃)₂", "ωB97M-V": 49.3, "PBE0-D3(BJ)": 51.9, "r²SCAN-D4": 49.6, "LC-ωPBE-D3(BJ)": 59.4, "ωB97M-V in C-PCM": 54.1}, {"member": "Si(NH₂)(OH)₂–N(SiH₃)₂", "ωB97M-V": 41.6, "PBE0-D3(BJ)": 44.8, "r²SCAN-D4": 41.4, "LC-ωPBE-D3(BJ)": 49.2, "ωB97M-V in C-PCM": 41.6}, {"member": "Si(OH)₃–N(SiH₃)₂", "ωB97M-V": 40.8, "PBE0-D3(BJ)": 44.0, "r²SCAN-D4": 40.7, "LC-ωPBE-D3(BJ)": 50.8, "ωB97M-V in C-PCM": 39.8}], "agreement": {"margin": 4.0, "all methods": {"on_each_member's_sign": {"agree": 4, "disagree": 0}, "on_each_pair's_order": {"agree": 4, "disagree": 0, "too_close_to_tell": 2}}, "PBE0-D3(BJ) against ωB97M-V": {"on_each_member's_sign": {"agree": 4, "disagree": 0}, "on_each_pair's_order": {"agree": 4, "disagree": 0, "too_close_to_tell": 2}, "mean_difference": 2.72, "mean_absolute_difference_as_percent_of_the_mean_size": 5.9, "mean_absolute_difference_in_changes_between_members_as_percent_of_their_mean_size": 10.9}, "r²SCAN-D4 against ωB97M-V": {"on_each_member's_sign": {"agree": 4, "disagree": 0}, "on_each_pair's_order": {"agree": 4, "disagree": 0, "too_close_to_tell": 2}, "mean_difference": 0.075, "mean_absolute_difference_as_percent_of_the_mean_size": 0.5, "mean_absolute_difference_in_changes_between_members_as_percent_of_their_mean_size": 4.6}, "LC-ωPBE-D3(BJ) against ωB97M-V": {"on_each_member's_sign": {"agree": 4, "disagree": 0}, "on_each_pair's_order": {"agree": 4, "disagree": 0, "too_close_to_tell": 2}, "mean_difference": 8.18, "mean_absolute_difference_as_percent_of_the_mean_size": 17.8, "mean_absolute_difference_in_changes_between_members_as_percent_of_their_mean_size": 42.9}, "ωB97M-V in C-PCM against ωB97M-V": {"on_each_member's_sign": {"agree": 4, "disagree": 0}, "on_each_pair's_order": {"agree": 4, "disagree": 0, "too_close_to_tell": 2}, "mean_difference": 1.6, "mean_absolute_difference_as_percent_of_the_mean_size": 4.6, "mean_absolute_difference_in_changes_between_members_as_percent_of_their_mean_size": 48.4}}}]}